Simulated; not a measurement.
{"formula": "Cs2Pd(SO4)2", "space_group": "P-1", "property": "Bader charges", "method": {"name": "r²SCAN, with Bader's analysis of the density", "program": "our DFT code", "known_error": "In our tests on over 100 crystals, our DFT code's and VASP's mean charges of an element differed by 0.01 e in the median, and by about 0.3 e at most, in perchlorates, where our DFT code's match a calculation with all the electrons."}, "notes": ["Sites are numbered by element in the order of the structure's list, and are given only where an element's atoms differ by 0.05 e or more.", "A Bader charge is not an oxidation state: in a salt it's usually smaller, and in an alloy it also counts how the atoms share the space.", "Our own script averages the atoms' charges, and gives any maximum of the density on a bond between two like atoms of a non-metal or metalloid to those atoms.", "The remaining notes are on the crystal's structure and ground state.", "In our tests on compounds of Rh, Ir, Pd, Pt or Au with oxygen or a halogen, the gap in r²SCAN was typically 30 to 50% narrower than HSE06's, which may itself be too wide."], "caution": "The crystal's structure or ground state is in some doubt; see the notes after the results.", "values": {"mean_charges_e": {"Cs": 0.92, "Pd": 0.99, "S": 4.03, "O": -1.36}, "charges_of_unlike_sites_e": {"O1": -1.3, "O2": -1.43, "O3": -1.3, "O4": -1.43}, "mean_basin_volumes_Å3": {"Cs": 37.0, "Pd": 19.2, "S": 3.6, "O": 16.6}}, "structure": {"cell": {"a": 4.911, "b": 7.858, "c": 7.591, "alpha": 74.18, "beta": 77.26, "gamma": 66.36}, "sites": [["Cs", "2i", 0.386, 0.3235, 0.2908], ["Pd", "1a", 0, 0, 0], ["S", "2i", 0.4155, 0.2274, 0.8034], ["O", "2i", 0.2154, 0.1783, 0.9767], ["O", "2i", 0.2662, 0.4216, 0.7069], ["O", "2i", 0.3202, 0.7687, 0.1261], ["O", "2i", 0.5097, 0.089, 0.6878]], "relaxed_in": "r²SCAN", "starting_structure": "a guess, made by putting other elements into another crystal's structure, and relaxing or resizing it with learned potentials"}, "ground_state": {"method": "r²SCAN", "program": "our DFT code", "energy_above_hull_meV_per_atom": 0, "magnetic_order": "none"}, "notes_on_the_results": {"notes": ["The basins leave out 9% of the cell, where the density is under 0.001 electrons per bohr³.", "The remaining notes are on the crystal's structure and ground state.", "The crystal's relaxation moved far from the starting structure."]}, "run_times": {"this_property": ["Our DFT code, r²SCAN single point with Bader charges (13 atoms, 168 k-points): 16 s on 16 vCPUs (Intel Xeon)."]}}